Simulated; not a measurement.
{"formula": "Ba3Si4As6", "space_group": "P2_1/m", "property": "band gap", "method": {"name": "HSE06, without phonons or spin–orbit coupling, but for the values that name the coupling", "program": "dft", "known_error": "In our tests on 27 semiconductors to which it gave under 1 eV, HSE06 missed the measured gap by 0.2 eV on average."}, "notes": ["Coordinates of k are in the reciprocal axes of the conventional cell."], "values": {"band_gap_eV": 0.91, "gap_type": "direct", "valence_top_at": "zone-boundary point k = (0, 0, 0.5)", "conduction_bottom_at": "zone-boundary point k = (0, 0, 0.5)", "least_direct_gap_eV": 0.91, "band_gap_with_spin_orbit_eV": 0.9}, "structure": {"cell": {"a": 7.801, "b": 7.439, "c": 11.857, "beta": 99.47}, "sites": [["Ba", "2e", 0.0029, 0.25, 0.0123], ["Ba", "2e", 0.4128, 0.25, 0.6491], ["Ba", "2e", 0.908, 0.25, 0.6371], ["Si", "2e", 0.3219, 0.25, 0.2979], ["Si", "2e", 0.8273, 0.25, 0.2984], ["Si", "4f", 0.4779, 0.5802, 0.9128], ["As", "2e", 0.1055, 0.25, 0.4185], ["As", "2e", 0.6035, 0.25, 0.4173], ["As", "4f", 0.2006, 0.0056, 0.8193], ["As", "4f", 0.2909, 0.5054, 0.1803]], "relaxed_in": "r²SCAN+rVV10", "starting_structure": "a guess, made by putting other elements into another crystal's structure, and relaxing or resizing it with learned potentials"}, "ground_state": {"method": "r²SCAN+rVV10", "program": "dft", "energy_above_hull_meV_per_atom": 0, "band_gap_eV": 0.58, "magnetic_order": "none"}, "notes_on_the_results": {"notes": ["The gap with spin–orbit coupling is HSE06's, less the 0.01 eV that the coupling takes from the gap in r²SCAN on this structure."]}, "run_times": {"this_property": ["HSE06 single point with band energies (26 atoms, 18 k-points, bands at 6 k-points): 37 s on 32 vCPUs (Intel Xeon).", "r²SCAN single point (26 atoms, 18 k-points): 26 s on 4 vCPUs (Intel Xeon).", "r²SCAN single point (26 atoms, 60 k-points): 33 s on 16 vCPUs (Intel Xeon).", "r²SCAN single point with band energies, 3 runs (26 atoms, 36 k-points): from 11 s (bands at 18 k-points) to 56 s (bands at 91 k-points) on 16 vCPUs, summing to 83 s.", "r²SCAN+SOC single point with band energies (26 atoms, 24 k-points, with a search for the band edges over many further k-points): 1.9 min on 16 vCPUs (Intel Xeon).", "Together these used 84 vCPU-minutes.", "Of these, the runs added for a study of the band edges with spin–orbit coupling (methods run: r²SCAN, r²SCAN+SOC) used 64 vCPU-minutes.", "A calculation may also rest on runs that weren't added for it."]}}